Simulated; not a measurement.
{"series": "Diffusion of F as an interstitial along interfaces of NiSi2 (fluorite)", "what_changes": "the liner or cap", "about": "These values are gathered from the members' own records, and the series may have further members that aren't given here. A pair of members is compared in the methods that have both. The methods disagree on it if two put it in opposite orders, each by more than any stated margin, and it's otherwise too close to tell if one is within that margin. Signs are counted likewise. A percentage is null where the mean size is within the margin. Agreement between methods doesn't show that they're right.", "quantities": [{"quantity": "migration barrier in the easiest direction, in eV", "methods_and_checks": ["r²SCAN forms and saddles in the DFT code, from a learned potential's search, with the other methods as single points on those structures, scaled to their own lattices. They're at 0 K, with one defect in a small periodic cell. Each migration barrier counts from the lowest state in its own cell, so an interface that binds the mover can have a higher one than the crystal and still carry more. A migration barrier leaves out the cost of forming the defect. Antisites weren't sought beside a guest, while one of the host's own defects stands for any small group that was found with that atom less or more. Guests weren't tried inside the liner or cap. This sort missed its lab check, of activation energies along wires' interfaces. Differences between liners or caps were off by 0.39 eV, or 128% of their measured size. Real liners and caps are often amorphous, and ours are crystals. "], "members": [{"member": "coincidence interface of Si-terminated NiSi2(111) with O-terminated α-quartz SiO2(0001)", "note": "For F as an interstitial, at the interface: its lowest form also has Ni and Si of the clean cell over 0.7 Å from any site, as when the guest pushes an atom aside or takes its place, or the other material flexes. The relaxed hops of its routes don't pass that form, so its barriers assume equilibrium between the forms, and leaving it may take more. The clean interface already has Ni on a site of the crystal's Si (4.9 Å from the plane). Sites here are named by their atoms in the clean cell. So a guest or vacancy in such an atom's place is really on the other sublattice, and its binding includes that antisite's removal, while the other element in its place restores the crystal's order.", "r²SCAN": 2.16, "PBEsol": 1.78, "RPBE": 2.1}, {"member": "coincidence interface of Si-terminated NiSi2(111) with Ti-terminated TiN(111)", "r²SCAN": 1.9, "PBEsol": 1.75, "RPBE": 1.64}], "agreement": {"margin": 0.05, "all methods": {"on_each_member's_sign": {"agree": 2, "disagree": 0}, "on_each_pair's_order": {"agree": 0, "disagree": 0, "too_close_to_tell": 1}}, "PBEsol against r²SCAN": {"on_each_member's_sign": {"agree": 2, "disagree": 0}, "on_each_pair's_order": {"agree": 0, "disagree": 0, "too_close_to_tell": 1}, "mean_difference": -0.265, "mean_absolute_difference_as_percent_of_the_mean_size": 13.1, "mean_absolute_difference_in_changes_between_members_as_percent_of_their_mean_size": 88.5}, "RPBE against r²SCAN": {"on_each_member's_sign": {"agree": 2, "disagree": 0}, "on_each_pair's_order": {"agree": 1, "disagree": 0}, "mean_difference": -0.16, "mean_absolute_difference_as_percent_of_the_mean_size": 7.9, "mean_absolute_difference_in_changes_between_members_as_percent_of_their_mean_size": 76.9}}}, {"quantity": "segregation energy of the lowest state, in eV (negative where it's bound)", "methods_and_checks": ["r²SCAN forms and saddles in the DFT code, from a learned potential's search, with the other methods as single points on those structures, scaled to their own lattices. They're at 0 K, with one defect in a small periodic cell. Each migration barrier counts from the lowest state in its own cell, so an interface that binds the mover can have a higher one than the crystal and still carry more. A migration barrier leaves out the cost of forming the defect. Antisites weren't sought beside a guest, while one of the host's own defects stands for any small group that was found with that atom less or more. Guests weren't tried inside the liner or cap. This sort missed its lab check, of activation energies along wires' interfaces. Differences between liners or caps were off by 0.39 eV, or 128% of their measured size. Real liners and caps are often amorphous, and ours are crystals. "], "members": [{"member": "coincidence interface of Si-terminated NiSi2(111) with O-terminated α-quartz SiO2(0001)", "note": "For F as an interstitial, at the interface: its lowest form also has Ni and Si of the clean cell over 0.7 Å from any site, as when the guest pushes an atom aside or takes its place, or the other material flexes. The relaxed hops of its routes don't pass that form, so its barriers assume equilibrium between the forms, and leaving it may take more. The clean interface already has Ni on a site of the crystal's Si (4.9 Å from the plane). Sites here are named by their atoms in the clean cell. So a guest or vacancy in such an atom's place is really on the other sublattice, and its binding includes that antisite's removal, while the other element in its place restores the crystal's order.", "r²SCAN": -4.17, "PBEsol": -3.46, "RPBE": -3.8}, {"member": "coincidence interface of Si-terminated NiSi2(111) with Ti-terminated TiN(111)", "r²SCAN": -2.59, "PBEsol": -2.09, "RPBE": -2.26}], "agreement": {"margin": 0.05, "all methods": {"on_each_member's_sign": {"agree": 2, "disagree": 0}, "on_each_pair's_order": {"agree": 1, "disagree": 0}}, "PBEsol against r²SCAN": {"on_each_member's_sign": {"agree": 2, "disagree": 0}, "on_each_pair's_order": {"agree": 1, "disagree": 0}, "mean_difference": 0.605, "mean_absolute_difference_as_percent_of_the_mean_size": 17.9, "mean_absolute_difference_in_changes_between_members_as_percent_of_their_mean_size": 13.3}, "RPBE against r²SCAN": {"on_each_member's_sign": {"agree": 2, "disagree": 0}, "on_each_pair's_order": {"agree": 1, "disagree": 0}, "mean_difference": 0.35, "mean_absolute_difference_as_percent_of_the_mean_size": 10.4, "mean_absolute_difference_in_changes_between_members_as_percent_of_their_mean_size": 2.5}}}, {"quantity": "migration barrier in the easiest direction less the perfect crystal's, in eV", "methods_and_checks": ["r²SCAN forms and saddles in the DFT code, from a learned potential's search, with the other methods as single points on those structures, scaled to their own lattices. They're at 0 K, with one defect in a small periodic cell. Each migration barrier counts from the lowest state in its own cell, so an interface that binds the mover can have a higher one than the crystal and still carry more. A migration barrier leaves out the cost of forming the defect. Antisites weren't sought beside a guest, while one of the host's own defects stands for any small group that was found with that atom less or more. Guests weren't tried inside the liner or cap. This sort missed its lab check, of activation energies along wires' interfaces. Differences between liners or caps were off by 0.39 eV, or 128% of their measured size. Real liners and caps are often amorphous, and ours are crystals. "], "members": [{"member": "coincidence interface of Si-terminated NiSi2(111) with O-terminated α-quartz SiO2(0001)", "note": "For F as an interstitial, at the interface: its lowest form also has Ni and Si of the clean cell over 0.7 Å from any site, as when the guest pushes an atom aside or takes its place, or the other material flexes. The relaxed hops of its routes don't pass that form, so its barriers assume equilibrium between the forms, and leaving it may take more. The clean interface already has Ni on a site of the crystal's Si (4.9 Å from the plane). Sites here are named by their atoms in the clean cell. So a guest or vacancy in such an atom's place is really on the other sublattice, and its binding includes that antisite's removal, while the other element in its place restores the crystal's order.", "r²SCAN": 1.18, "PBEsol": 0.63, "RPBE": 1.19}, {"member": "coincidence interface of Si-terminated NiSi2(111) with Ti-terminated TiN(111)", "r²SCAN": 0.93, "PBEsol": 0.59, "RPBE": 0.74}], "agreement": {"margin": 0.05, "all methods": {"on_each_member's_sign": {"agree": 2, "disagree": 0}, "on_each_pair's_order": {"agree": 0, "disagree": 0, "too_close_to_tell": 1}}, "PBEsol against r²SCAN": {"on_each_member's_sign": {"agree": 2, "disagree": 0}, "on_each_pair's_order": {"agree": 0, "disagree": 0, "too_close_to_tell": 1}, "mean_difference": -0.445, "mean_absolute_difference_as_percent_of_the_mean_size": 42.2, "mean_absolute_difference_in_changes_between_members_as_percent_of_their_mean_size": 84.0}, "RPBE against r²SCAN": {"on_each_member's_sign": {"agree": 2, "disagree": 0}, "on_each_pair's_order": {"agree": 1, "disagree": 0}, "mean_difference": -0.09, "mean_absolute_difference_as_percent_of_the_mean_size": 9.5, "mean_absolute_difference_in_changes_between_members_as_percent_of_their_mean_size": 80.0}}}, {"quantity": "activation energy of that mover's dilute flux in the easiest direction less the perfect crystal's, in eV (with the segregation energy counted)", "methods_and_checks": ["r²SCAN forms and saddles in the DFT code, from a learned potential's search, with the other methods as single points on those structures, scaled to their own lattices. They're at 0 K, with one defect in a small periodic cell. Each migration barrier counts from the lowest state in its own cell, so an interface that binds the mover can have a higher one than the crystal and still carry more. A migration barrier leaves out the cost of forming the defect. Antisites weren't sought beside a guest, while one of the host's own defects stands for any small group that was found with that atom less or more. Guests weren't tried inside the liner or cap. This sort missed its lab check, of activation energies along wires' interfaces. Differences between liners or caps were off by 0.39 eV, or 128% of their measured size. Real liners and caps are often amorphous, and ours are crystals. "], "members": [{"member": "coincidence interface of Si-terminated NiSi2(111) with O-terminated α-quartz SiO2(0001)", "note": "For F as an interstitial, at the interface: its lowest form also has Ni and Si of the clean cell over 0.7 Å from any site, as when the guest pushes an atom aside or takes its place, or the other material flexes. The relaxed hops of its routes don't pass that form, so its barriers assume equilibrium between the forms, and leaving it may take more. The clean interface already has Ni on a site of the crystal's Si (4.9 Å from the plane). Sites here are named by their atoms in the clean cell. So a guest or vacancy in such an atom's place is really on the other sublattice, and its binding includes that antisite's removal, while the other element in its place restores the crystal's order.", "r²SCAN": -2.99, "PBEsol": -2.83, "RPBE": -2.61}, {"member": "coincidence interface of Si-terminated NiSi2(111) with Ti-terminated TiN(111)", "r²SCAN": -1.66, "PBEsol": -1.5, "RPBE": -1.52}], "agreement": {"margin": 0.05, "all methods": {"on_each_member's_sign": {"agree": 2, "disagree": 0}, "on_each_pair's_order": {"agree": 1, "disagree": 0}}, "PBEsol against r²SCAN": {"on_each_member's_sign": {"agree": 2, "disagree": 0}, "on_each_pair's_order": {"agree": 1, "disagree": 0}, "mean_difference": 0.16, "mean_absolute_difference_as_percent_of_the_mean_size": 6.9, "mean_absolute_difference_in_changes_between_members_as_percent_of_their_mean_size": 0.0}, "RPBE against r²SCAN": {"on_each_member's_sign": {"agree": 2, "disagree": 0}, "on_each_pair's_order": {"agree": 1, "disagree": 0}, "mean_difference": 0.26, "mean_absolute_difference_as_percent_of_the_mean_size": 11.2, "mean_absolute_difference_in_changes_between_members_as_percent_of_their_mean_size": 18.0}}}]}